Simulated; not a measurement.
{"material": "C2/m AlNbO₄(001) on F-43m CdS(100)", "family": "junctions of semiconductors and insulators", "design": {"substrate": "CdS F-43m", "film": "AlNbO4", "fit": 1}, "method": "One abrupt interface between two stoichiometric slabs in vacuum, at 0 K, with the film strained to the substrate. Indices are on the axes of each space group's standard setting. Each crystal was relaxed beforehand in r²SCAN+rVV10 in VASP. The learned potential PET-MAD ranked its faces and endings, and with D3 chose the arrangement, and but for magnetic metals and some other magnets set the film's thinning and inner displacements and each slab's far face, which DFT holds as they are. r²SCAN+rVV10 in our DFT code (PAW, 480 eV, dipole correction) relaxed up to 6 Å on each side of the interface, and the same atoms of each slab alone, for up to three pairs of endings. The values are those of the pair with the highest work of separation less the cost of its two cuts, which is the potential's less what the bare slabs gain in DFT. Band edges are those of the unstrained bulk crystals in HSE06, plus any spin–orbit shift from r²SCAN in VASP, lined up by the atoms' potentials in each slab's middle, and followed to the interface along any field there.", "check_against_measurements": {"summary": "The valence offsets were compared with published measurements on 103 pairs, whatever face was measured, and the conduction offsets on 40, many of them derived from measured gaps. They were 0.91 and 0.93 eV off (root mean square). Half of the valence offsets were within 0.38 eV, but 19 missed by over 1 eV, and the worst by 3.9 eV. Sorted afterwards, those with a face that is said to be made neutral by a partly filled plane, or with a warning of a field, did no better than predicting no change, and those with a gap of over 6 eV were about 1.2 eV off. The work and the dipole are unchecked. About a fifth of the library was added after this comparison: most of its magnets, ordered alloys and semimetals, every crystal of over 24 atoms, and those with Pr, Nd or a noble gas.", "properties": {"valence offset": {"bar": "missed, with a mean error in a change of 0.92 eV, against a bar of 0.35 and 1.76 for predicting no change", "least_change_taken_as_resolved": "0.95 eV"}, "conduction offset": {"bar": "missed, with a mean error in a change of 0.70 eV, against a bar of 0.35 and 1.42 for predicting no change", "least_change_taken_as_resolved": "0.95 eV"}}}, "known_limit": "Our DFT code often warns that a k-mesh, which is shifted off Γ, lacks the crystal's symmetry. For 107 bulk crystals with that warning, the HSE06 gaps were within 0.1 eV of VASP's. Its effect on the slabs is untested.", "warnings": ["Nothing tests how far the two crystals would react in time, or whether this interface could be grown. Other faces, endings or oxygen contents can give very different values."], "caution": "Some of these results are doubtful; see the notes after them.", "substrate": {"formula": "CdS", "space_group": "F-43m", "lattice_lengths_A": [5.862, 5.862, 5.862], "face": "(100)", "cells_in_the_ending": 2, "outer_planes_before_relaxing": "Cd, S₂ at 1.5 Å, Cd₂ at 2.9 Å", "on_the_relaxed_bare_face": "each element's outermost atom lies at a depth of 0.0 Å for Cd and 0.2 Å for S", "hse06_gap_eV": 2.11, "r2scan_rvv10_gap_without_spin_orbit_coupling_eV": 1.5, "spin_orbit_coupling_included": true, "bare_ionisation_energy_eV": 6.21, "bare_electron_affinity_eV": 4.1}, "film": {"formula": "AlNbO4", "space_group": "C2/m", "lattice_lengths_A": [12.107, 3.755, 6.469], "face": "(001)", "cells_in_the_ending": 1, "outer_planes_before_relaxing": "AlO₂, NbO at 0.5 Å, O at 2.1 Å, O at 2.4 Å", "on_the_relaxed_bare_face": "each element's outermost atom lies at a depth of 0.0 Å for O, 0.5 Å for Al and 0.7 Å for Nb", "note": "The lattice lengths are the unstrained crystal's, and the bare levels the strained film's.", "hse06_gap_eV": 5.12, "r2scan_rvv10_gap_without_spin_orbit_coupling_eV": 4.04, "spin_orbit_coupling_included": true, "bare_ionisation_energy_eV": 8.65, "bare_electron_affinity_eV": 3.54}, "fit": "3 cells of AlNbO₄(001) on 4 of CdS(100), with [1-30] along [01-1], in 68.7 Å² and 172 atoms; the film is strained by +4.1% and −3.2% in the plane and +0.3% along its normal", "values": {"valence_offset_eV": -3.05, "conduction_offset_eV": -0.05, "work_of_separation_J_per_m2": 0.5, "shortest_distance_across_A": 2.38, "interface_dipole_eV": -0.61, "alignment": "between types I and II, as the two conduction edges are nearly level"}, "standard_errors": {}, "definitions": {"valence_offset_eV": "The film's valence edge less the substrate's.", "conduction_offset_eV": "The film's conduction edge less the substrate's.", "work_of_separation_J_per_m2": "The energy to part the interface into two relaxed slabs, with the film still strained.", "shortest_distance_across_A": "The shortest distance between an atom of the substrate and one of the film.", "interface_dipole_eV": "How far joining raises the film's levels against the substrate's, from where a common vacuum level puts them."}, "search": ["the learned potential PET-MAD, with D3's dispersion, relaxed 32 placings of 2 pairs of endings, and has a work of separation of 0.47 J/m² for this one", "CdS(100) is made neutral by a partly filled outer plane, and ends, before relaxing and in 2 cells of its face, in Cd, S₂ at 1.5 Å, Cd₂ at 2.9 Å", "AlNbO₄ ends, before relaxing and in one cell of its face, in AlO₂, NbO at 0.5 Å, O at 2.1 Å, O at 2.4 Å"], "other_endings": ["in the same DFT with CdS ending in S, Cd₂ at 1.5 Å, S₂ at 2.9 Å, which ranks 0.51 J/m² behind: valence offset −1.46 eV, conduction offset +1.54 eV, dipole +0.12 eV and work of separation 0.29 J/m², with a bare ionisation energy of 7.07 eV for CdS and O–Cd nearest across (its joined cell's furthest atom, of Cd, moved 1.95 Å; less sure, for a rearranged joined cell and a rearranged bare slab)"], "bonding": "shortest distance across 2.38 Å (O–Cd, the film's atom first); contacts within 1.17 times their covalent radii and 0.7 Å of both atoms' shortest: O–Cd 2.9 per nm² at 2.38–2.44 Å", "structure": {"cell_A": [[0.0, 8.29, 0.0], [-8.29, 0.0, 0.0], [0.0, 0.0, 53.76]], "symbols": "Cd S S Cd Cd S S Cd Cd S S Cd Cd S S Cd Cd S S Cd Cd S S Cd Cd S S Cd Cd S S Cd Cd S S Cd Cd S S Cd Cd S S Cd Cd S S Cd Cd S S Cd Cd S S Cd Cd S S Cd Cd S S Cd O O Al O Nb O O Nb O Al O O O O Al O Nb O O Nb O Al O O O O Al O Nb O O Nb O Al O O O O Al O Nb O O Nb O Al O O O O Al O Nb O O Nb O Al O O O O Al O Nb O O Nb O Al O O O O Al O Nb O O Nb O Al O O O O Al O Nb O O Nb O Al O O O O Al O Nb O O Nb O Al O O", "substrate_atoms": 64, "positions_from_the_learned_potential_A": [[-4.14, 4.14, 6.63], [-6.47, 4.14, 6.83], [-1.82, 4.14, 6.83], [-6.22, 2.07, 8.32], [-2.07, 2.07, 8.32], [-8.29, 2.06, 9.81], [-0.0, 6.23, 9.81], [-0.0, 0.0, 11.26], [-0.0, 4.15, 11.26], [-6.22, 4.15, 12.72], [-2.07, 4.15, 12.72], [-2.07, 6.22, 14.19], [-2.07, 2.07, 14.19], [-0.0, 2.07, 15.65], [-0.0, 6.22, 15.65], [-4.15, 4.15, 17.12], [0.0, 4.15, 17.12], [-6.22, 4.15, 18.58], [-2.07, 4.15, 18.58], [-6.22, 2.07, 20.05], [-2.07, 2.07, 20.05], [-0.0, 2.07, 21.51], [-0.0, 6.22, 21.51], [-4.15, 4.15, 22.98], [0.0, 4.15, 22.98], [-6.23, 4.14, 24.4], [-2.06, 4.18, 24.41], [-1.99, 6.22, 25.95], [-2.04, 2.11, 25.86], [-0.02, 1.72, 27.34], [-8.26, 6.27, 27.47], [-0.19, 3.97, 28.26], [-8.29, 8.28, 6.63], [-2.32, 8.29, 6.83], [-5.96, 8.29, 6.83], [-2.07, 6.21, 8.32], [-6.22, 6.22, 8.32], [-4.14, 6.21, 9.81], [-4.15, 2.08, 9.81], [-4.15, 4.15, 11.26], [-4.15, 0.0, 11.26], [-2.07, 0.0, 12.72], [-6.22, 0.0, 12.72], [-6.22, 2.07, 14.19], [-6.22, 6.22, 14.19], [-4.15, 6.22, 15.65], [-4.15, 2.07, 15.65], [0.0, 0.0, 17.12], [-4.15, 0.0, 17.12], [-2.07, 0.0, 18.58], [-6.22, 0.0, 18.58], [-2.07, 6.22, 20.05], [-6.22, 6.22, 20.05], [-4.15, 6.22, 21.51], [-4.15, 2.07, 21.51], [0.0, 0.0, 22.98], [-4.15, 0.0, 22.98], [-2.08, 8.28, 24.43], [-6.21, 8.29, 24.43], [-6.27, 2.11, 25.92], [-6.28, 6.19, 25.91], [-4.16, 6.05, 27.29], [-4.14, 2.44, 27.29], [-4.1, 0.1, 27.61], [-6.7, 5.82, 47.13], [-3.79, 5.96, 46.93], [-5.46, 7.06, 46.68], [-4.1, 0.12, 46.77], [-7.91, 4.6, 46.41], [-5.55, 6.96, 44.9], [-7.81, 4.71, 44.63], [-5.44, 7.07, 43.12], [-3.74, 6.0, 42.93], [-7.94, 4.57, 42.77], [-4.0, 0.22, 42.55], [-6.67, 5.83, 42.51], [-5.35, 7.18, 40.84], [-8.0, 4.5, 40.8], [-4.07, 0.15, 40.59], [-5.48, 4.24, 40.4], [-6.55, 5.93, 40.19], [-4.2, 0.03, 38.76], [-6.45, 6.04, 38.4], [-4.1, 0.14, 36.97], [-7.93, 4.59, 36.76], [-6.58, 5.92, 36.58], [-5.41, 4.33, 36.36], [-5.3, 7.18, 36.32], [-3.97, 0.25, 34.63], [-6.67, 5.86, 34.63], [-5.5, 4.28, 34.43], [-4.15, 5.59, 34.26], [-5.21, 7.29, 34.06], [-5.79, 4.21, 32.62], [-5.07, 7.35, 32.27], [-5.65, 4.1, 30.85], [-6.63, 5.93, 30.41], [-5.19, 7.18, 30.51], [-4.22, 5.45, 30.37], [-7.11, 3.16, 30.0], [-1.17, 0.29, 47.13], [-6.55, 0.43, 46.93], [-8.22, 1.53, 46.68], [-6.87, 2.88, 46.77], [-2.38, 7.36, 46.41], [-0.02, 1.44, 44.9], [-2.28, 7.47, 44.63], [-8.21, 1.55, 43.12], [-6.51, 0.48, 42.93], [-2.41, 7.33, 42.77], [-6.76, 2.98, 42.55], [-1.14, 0.3, 42.51], [-8.12, 1.65, 40.84], [-2.47, 7.27, 40.8], [-6.84, 2.92, 40.59], [-8.24, 7.01, 40.4], [-1.03, 0.4, 40.19], [-6.97, 2.8, 38.76], [-0.92, 0.51, 38.4], [-6.86, 2.9, 36.97], [-2.4, 7.35, 36.76], [-1.06, 0.39, 36.58], [-8.18, 7.09, 36.36], [-8.06, 1.65, 36.32], [-6.74, 2.99, 34.68], [-1.12, 0.33, 34.61], [-8.23, 7.04, 34.38], [-6.9, 0.07, 34.23], [-7.96, 1.77, 34.03], [-0.06, 6.97, 32.48], [-7.74, 1.85, 32.24], [-8.26, 7.02, 30.69], [-0.9, 0.58, 30.36], [-7.64, 1.54, 30.47], [-6.66, 0.07, 30.23], [-1.33, 5.9, 30.13], [-3.94, 3.05, 47.13], [-1.03, 3.19, 46.93], [-2.69, 4.29, 46.68], [-1.34, 5.64, 46.77], [-5.15, 1.83, 46.41], [-2.79, 4.2, 44.9], [-5.04, 1.94, 44.63], [-2.68, 4.31, 43.12], [-0.98, 3.24, 42.93], [-5.18, 1.81, 42.77], [-1.23, 5.75, 42.55], [-3.9, 3.07, 42.51], [-2.59, 4.42, 40.84], [-5.23, 1.74, 40.8], [-1.31, 5.68, 40.59], [-2.72, 1.48, 40.4], [-3.79, 3.16, 40.19], [-1.44, 5.56, 38.76], [-3.69, 3.28, 38.4], [-1.34, 5.67, 36.97], [-5.17, 1.83, 36.76], [-3.82, 3.16, 36.58], [-2.65, 1.57, 36.36], [-2.54, 4.42, 36.32], [-1.22, 5.77, 34.62], [-3.89, 3.08, 34.61], [-2.69, 1.5, 34.38], [-1.36, 2.83, 34.22], [-2.46, 4.52, 34.08], [-2.74, 1.37, 32.49], [-2.43, 4.59, 32.29], [-2.8, 1.49, 30.7], [-4.43, 2.69, 30.73], [-2.58, 4.75, 30.55], [-2.02, 3.15, 29.97], [-3.83, 0.03, 30.02]], "relaxed_positions_A": [[-4.14, 4.14, 6.63], [-6.47, 4.14, 6.83], [-1.82, 4.14, 6.83], [-6.22, 2.07, 8.32], [-2.07, 2.07, 8.32], [-8.29, 2.06, 9.81], [-0.0, 6.23, 9.81], [0.0, 0.0, 11.26], [0.0, 4.15, 11.26], [-6.22, 4.15, 12.72], [-2.07, 4.15, 12.72], [-2.07, 6.22, 14.19], [-2.07, 2.07, 14.19], [0.0, 2.07, 15.65], [0.0, 6.22, 15.65], [-4.15, 4.15, 17.12], [0.0, 4.15, 17.12], [-6.22, 4.15, 18.58], [-2.07, 4.15, 18.58], [-6.22, 2.07, 20.05], [-2.07, 2.07, 20.05], [0.0, 2.07, 21.51], [0.0, 6.22, 21.51], [-4.15, 4.15, 22.98], [0.0, 4.15, 22.98], [-6.24, 4.13, 24.42], [-2.05, 4.18, 24.44], [-2.0, 6.22, 25.95], [-2.05, 2.12, 25.89], [-0.01, 1.75, 27.42], [-8.23, 6.37, 27.46], [-0.05, 4.06, 28.15], [-8.29, 8.28, 6.63], [-2.32, 8.29, 6.83], [-5.96, 8.29, 6.83], [-2.07, 6.21, 8.32], [-6.22, 6.22, 8.32], [-4.14, 6.21, 9.81], [-4.15, 2.08, 9.81], [-4.15, 4.15, 11.26], [-4.15, 0.0, 11.26], [-2.07, 0.0, 12.72], [-6.22, 0.0, 12.72], [-6.22, 2.07, 14.19], [-6.22, 6.22, 14.19], [-4.15, 6.22, 15.65], [-4.15, 2.07, 15.65], [0.0, 0.0, 17.12], [-4.15, 0.0, 17.12], [-2.07, 0.0, 18.58], [-6.22, 0.0, 18.58], [-2.07, 6.22, 20.05], [-6.22, 6.22, 20.05], [-4.15, 6.22, 21.51], [-4.15, 2.07, 21.51], [0.0, 0.0, 22.98], [-4.15, 0.0, 22.98], [-2.08, 8.3, 24.46], [-6.21, 8.31, 24.44], [-6.26, 2.1, 25.93], [-6.25, 6.2, 25.87], [-4.16, 6.02, 27.32], [-4.14, 2.43, 27.35], [-4.12, 0.08, 27.59], [-6.71, 5.81, 47.12], [-3.8, 5.95, 46.91], [-5.47, 7.05, 46.67], [-4.11, 0.11, 46.75], [-7.92, 4.59, 46.4], [-5.56, 6.96, 44.89], [-7.81, 4.7, 44.61], [-5.45, 7.07, 43.11], [-3.75, 6.0, 42.92], [-7.95, 4.56, 42.76], [-4.01, 0.21, 42.53], [-6.68, 5.82, 42.49], [-5.36, 7.18, 40.83], [-8.01, 4.5, 40.79], [-4.08, 0.15, 40.58], [-5.49, 4.24, 40.39], [-6.56, 5.92, 40.18], [-4.21, 0.03, 38.75], [-6.46, 6.04, 38.39], [-4.11, 0.13, 36.96], [-7.94, 4.59, 36.75], [-6.59, 5.91, 36.56], [-5.42, 4.32, 36.35], [-5.31, 7.18, 36.31], [-3.98, 0.23, 34.64], [-6.68, 5.86, 34.62], [-5.51, 4.27, 34.4], [-4.16, 5.58, 34.24], [-5.22, 7.27, 34.04], [-5.82, 4.22, 32.62], [-5.08, 7.35, 32.26], [-5.65, 4.09, 30.85], [-6.64, 5.93, 30.4], [-5.21, 7.17, 30.48], [-4.22, 5.43, 30.38], [-7.12, 3.17, 29.98], [-1.18, 0.28, 47.12], [-6.56, 0.43, 46.91], [-8.23, 1.53, 46.67], [-6.88, 2.87, 46.75], [-2.39, 7.36, 46.4], [-0.03, 1.43, 44.89], [-2.29, 7.46, 44.61], [-8.22, 1.54, 43.11], [-6.52, 0.47, 42.92], [-2.42, 7.33, 42.76], [-6.77, 2.98, 42.53], [-1.15, 0.3, 42.49], [-8.13, 1.65, 40.83], [-2.48, 7.26, 40.79], [-6.84, 2.91, 40.58], [-8.25, 7.0, 40.39], [-1.04, 0.39, 40.18], [-6.97, 2.79, 38.75], [-0.93, 0.51, 38.39], [-6.87, 2.9, 36.96], [-2.41, 7.35, 36.75], [-1.06, 0.39, 36.56], [-8.18, 7.09, 36.35], [-8.07, 1.65, 36.31], [-6.75, 2.97, 34.67], [-1.12, 0.32, 34.59], [-8.25, 7.02, 34.34], [-6.91, 0.06, 34.2], [-7.97, 1.75, 33.99], [-0.08, 6.94, 32.47], [-7.77, 1.84, 32.2], [-8.28, 7.01, 30.67], [-0.93, 0.55, 30.36], [-7.68, 1.54, 30.39], [-6.69, 0.07, 30.22], [-1.33, 5.87, 30.11], [-3.94, 3.05, 47.12], [-1.04, 3.19, 46.91], [-2.7, 4.29, 46.67], [-1.35, 5.64, 46.75], [-5.15, 1.83, 46.4], [-2.8, 4.19, 44.89], [-5.05, 1.94, 44.61], [-2.69, 4.3, 43.11], [-0.99, 3.23, 42.92], [-5.18, 1.8, 42.76], [-1.24, 5.74, 42.53], [-3.91, 3.06, 42.49], [-2.6, 4.41, 40.83], [-5.24, 1.73, 40.79], [-1.32, 5.67, 40.58], [-2.73, 1.47, 40.39], [-3.8, 3.16, 40.18], [-1.45, 5.55, 38.75], [-3.7, 3.27, 38.39], [-1.34, 5.66, 36.96], [-5.17, 1.82, 36.75], [-3.83, 3.15, 36.56], [-2.66, 1.56, 36.35], [-2.55, 4.41, 36.31], [-1.23, 5.77, 34.64], [-3.9, 3.07, 34.6], [-2.7, 1.48, 34.35], [-1.37, 2.82, 34.2], [-2.47, 4.51, 34.06], [-2.76, 1.33, 32.5], [-2.42, 4.61, 32.28], [-2.82, 1.47, 30.7], [-4.44, 2.68, 30.77], [-2.58, 4.72, 30.52], [-2.03, 3.1, 30.01], [-3.86, 0.02, 30.02]], "largest_force_eV_per_A": 0.017}, "notes_on_the_results": {"warnings": ["CdS's bare levels, and so the dipole, are those of its partly filled plane, and may be far from a real surface's. So may the line-up, where the crystals hardly bond.", "The joined cell has rearranged, moving an atom of Cd in CdS by 1.2 Å, and another search could end elsewhere.", "Alone, the slab of CdS has rearranged, moving an atom of Cd by 1.2 Å, much as in the joined cell. Its bare levels are that slab's, and the work is measured against it."]}, "run_times": ["structure search with the learned potential PET-MAD and D3 (172 atoms): 652 s on 16 vCPUs (AMD EPYC).", "r²SCAN+rVV10 potentials and edges of a bulk crystal in our DFT code, 2 runs (2 to 12 atoms): 6 to 13 s each on 16 vCPUs (AMD EPYC, Intel Xeon).", "HSE06 band edges of a bulk crystal in our DFT code, 2 runs (2 to 12 atoms): 7 to 10 s each on 16 vCPUs (AMD EPYC, Intel Xeon).", "r²SCAN+rVV10 relaxation of a slab in our DFT code, 5 runs (64 to 172 atoms): 69 to 287 s each on 16 vCPUs (AMD EPYC, Intel Xeon).", "r²SCAN+rVV10 single point of a slab in our DFT code, 5 runs (64 to 172 atoms): 72 to 324 s each on 16 vCPUs (AMD EPYC, Intel Xeon)."]}